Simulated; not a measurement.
{"formula": "NaGaP2Se6", "space_group": "P-31c", "property": "band gap", "method": {"name": "HSE06, without phonons or spin–orbit coupling, but for the values that name the coupling", "program": "dft", "known_error": "In our tests on 150 semiconductors to which it gave 1 to 4 eV, HSE06 missed the measured gap by 0.3 eV on average, and was up to about 1 eV too narrow in ionic ones."}, "notes": ["HSE06's band edges were sought on its k-mesh, at points where the ground state's bands lie at or near their edges, and where its own levels pointed to a narrower gap. So a place that symmetry doesn't fix is usually taken from those bands, and is only rough.", "Coordinates of k are in the reciprocal axes of the conventional cell."], "values": {"band_gap_eV": 1.98, "gap_type": "indirect", "valence_top_at": "near k = (0.64, −0.3, 0.5)", "conduction_bottom_at": "Γ", "least_direct_gap_eV": 2.02, "least_direct_gap_at": "Γ", "band_gap_with_spin_orbit_eV": 1.95}, "structure": {"cell": {"a": 6.445, "c": 13.538}, "sites": [["Na", "2c", "1/3", "2/3", 0.25], ["Ga", "2a", 0, 0, 0.25], ["P", "4f", "1/3", "2/3", 0.6674], ["Se", "12i", 0.0279, 0.3199, 0.6221]], "relaxed_in": "r²SCAN+rVV10", "starting_structure": "a guess, made by putting other elements into another crystal's structure, and relaxing or resizing it with learned potentials"}, "ground_state": {"method": "r²SCAN+rVV10", "program": "dft", "energy_above_hull_meV_per_atom": 0, "band_gap_eV": 1.46, "magnetic_order": "none"}, "notes_on_the_results": {"notes": ["The gap with spin–orbit coupling is HSE06's, less the 0.03 eV that the coupling takes from the gap in r²SCAN on this structure."]}, "run_times": {"this_property": ["HSE06 single point with band energies (20 atoms, 48 k-points, bands at 4 k-points): 2.0 min on 16 vCPUs (Intel Xeon).", "r²SCAN single point, 2 runs (20 atoms): 27 s (32 k-points) and 53 s (108 k-points) on 4 vCPUs (Intel Xeon).", "r²SCAN single point with band energies, 4 runs (20 atoms, 32 k-points): from 16 s (bands at 39 k-points) to 21 s (bands at 33 k-points) on 16 vCPUs (Intel Xeon), summing to 73 s.", "r²SCAN single point with band energies (20 atoms, 32 k-points, bands at 12 k-points): 45 s on 4 vCPUs (Intel Xeon).", "r²SCAN+SOC single point with band energies (20 atoms, 32 k-points, with a search for the band edges over many further k-points): 32 s on 16 vCPUs (Intel Xeon).", "Together these used 69 vCPU-minutes.", "Of these, the runs added for a study of the band edges with spin–orbit coupling (methods run: r²SCAN, r²SCAN+SOC) used 36 vCPU-minutes.", "A calculation may also rest on runs that weren't added for it."]}}